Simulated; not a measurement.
{"property": "nucleation of a metal on a surface: a small cluster, flat against heaped", "metal": "Nb", "atoms": 6, "substrate": "bare TiN(100)", "series": ["Nb clusters on bare TiN(100), by the number of atoms", "Clusters of 6 atoms on bare TiN(100), by the metal", "Clusters of 6 Nb atoms, by the substrate"], "slab": "The slab was cut from the bulk crystal, with 4 atomic layers. The lowest 2 are held at the bulk's places. Its cell has 104 atoms. ", "method": "Plane-wave PAW DFT, with a dipole correction, a 3×3 k-mesh and 0.15 eV of Gaussian smearing, from which the energies are extrapolated to none. r²SCAN+rVV10 (cutoff 510 eV) chose the structures. RPBE (510 eV) and PBEsol (510 eV) relaxed those again wherever they give a value, with no wider search. All are on r²SCAN+rVV10's lattice. In the DFT code each final energy had a search for lower electronic states with collinear spins, which doesn't try every magnetic order. There is no spin–orbit, zero-point or thermal term, and no vibrations were calculated. The free atom is in each method's lowest state, which needn't be the real atom's.", "search": "The learned potentials PET-MAD-S v1.6.0 and PET-OMat-S v1.0.0 (with D3) and a third one relaxed 490 random, grown and altered starts, and any that split or came within 4.3 Å of its periodic image was dropped. r²SCAN+rVV10 at 450 eV on a 2×2 k-mesh shifted off Γ began to relax 21 of their low structures, and went on with 5, of which 3 had the full settings. A potential also chose some of the relaxations' steps, but every structure here ends on DFT's own forces (at most 0.06 eV/Å, or 0.08 in the other relaxed methods).", "definitions": "A cluster is heaped if an atom sits on top of others, or stands over 1.2 Å above one and clearly further from the slab, so an upright one counts. Any other is called flat, and can be tilted, puckered or even three-dimensional. Either may be a saddle. One under which a bond of the slab has parted counts apart, as reacted. Reactions, alloying and defects weren't searched for. But for their difference, the energies are of the lower of flat and heaped, and a positive binding is a gain.", "known_errors": "This method missed our own marks against measurements. In r²SCAN+rVV10, dimers' binding on metals had a median error of 47% (0.09 eV; always guessing the measured median gives 34%), too strong in 6 of 14, with the right sign in 10 of 11 changes over 0.1 eV. Lone atoms' binding, nearly all on metals, had a median error of 26% (0.53 eV; always guessing the measured median gives 15%), too strong in 21 of 26, with the right sign in 48 of 62 changes over 0.1 eV. Whether the flat cluster of six is the lower gave the observed wetting in 50 of 59 pairs, and wrongly said 'wets' in 9 and 'does not wet' in 0, while guessing that metals alone are wetted gets 50. No nitride, silica or passivated face was among these. A search of twice the effort from another seed, on 25 random pairs of this sort, ended over 0.1 eV lower for 8 of 129 structures and as much higher for 1 (by at most 1.2 eV, or 11% of that one's binding against free atoms). It found 6 forms that the first hadn't, and missed 3. With a denser mesh (and a metal one layer thicker) or a wider sheet, the binding per atom of 12 clusters of four against free atoms moved by at most 0.09 eV (2%). Heaped less flat moved by at most 0.11 eV (10% of its mean size), but for one case whose new search missed the lowest heap, by 2.0 eV.", "doubts": ["Some of these results are doubtful; see the notes after them."], "energies_eV": {"heaped less flat, for the whole cluster (positive if flat is lower)": {"r²SCAN+rVV10": 1.6, "RPBE": 1.37, "PBEsol": 1.69}, "binding per atom, against lone adatoms": {"r²SCAN+rVV10": 2.18, "RPBE": 2.15, "PBEsol": 2.37}, "binding of the last atom, against a lone adatom": {"r²SCAN+rVV10": 3.23, "RPBE": 3.06, "PBEsol": 3.53}, "energy per atom over the bulk metal": {"r²SCAN+rVV10": 1.35, "RPBE": 1.4, "PBEsol": 1.36}, "binding per atom, against free atoms": {"r²SCAN+rVV10": 5.41, "RPBE": 4.99, "PBEsol": 6.35}, "binding against two clusters, of 4 and 2 atoms": {"r²SCAN+rVV10": 2.41, "RPBE": 2.08, "PBEsol": 2.31}, "binding against two clusters, of 3 and 3 atoms": {"r²SCAN+rVV10": 4.22, "RPBE": 3.83, "PBEsol": 4.22}}, "agreement_on_the_sign": {"heaped less flat, for the whole cluster (positive if flat is lower)": "all 3 methods agree", "binding per atom, against lone adatoms": "all 3 methods agree"}, "structures_in_r²SCAN+rVV10": {"surface_cell_ang": [[10.77, 0.0], [0.0, 10.77]], "flat": {"shape": "planar", "raised_atoms": 0, "distances_between_neighbours_ang": [2.43, 2.43, 2.6, 2.74, 2.74, 2.74, 2.74, 3.21, 3.21], "each_atom's_nearest_in_the_slab_ang": ["N 2.04", "N 2.08", "N 2.08", "N 2.17", "N 2.04", "N 2.18"], "heights_over_the_clean_slab's_highest_atom_but_H_ang": [1.95, 1.98, 1.98, 2.1, 1.95, 2.1], "largest_move_of_a_slab_atom_but_H_ang": 0.14, "bader_charge_e": 0.95, "atoms'_Hirshfeld_moments_muB": [0.4, 0.5, 0.5, 0.6, 0.4, 0.6], "moment_of_the_cell_muB": 2.7, "work_function_eV": 3.69, "binding_within_the_cluster_lifted_off_and_frozen_eV": 16.03, "binding_of_that_frozen_cluster_to_the_slab_eV": 16.46, "distance_to_its_periodic_image_ang": 4.4, "atoms_from_its_middle_ang": ["Nb 3.24 -0.44 -0.06", "Nb 0.89 0.95 -0.03", "Nb -0.89 -0.95 -0.03", "Nb 1.56 -2.19 0.09", "Nb -3.24 0.45 -0.06", "Nb -1.56 2.18 0.09"], "nearest_slab_atoms_ang": ["N -3.33 0.40 -2.10", "N 3.33 -0.40 -2.10", "N 0.86 1.25 -2.09", "N -0.86 -1.25 -2.09", "N 1.64 -2.89 -1.96", "N -1.64 2.89 -1.96", "Ti 1.25 -0.82 -2.12", "Ti -1.25 0.82 -2.12", "Ti -3.78 2.55 -2.07", "Ti 3.78 -2.55 -2.07", "Ti -5.38 0.00 -2.12", "Ti 2.97 1.76 -2.10", "Ti -2.97 -1.76 -2.10", "Ti -0.46 -3.39 -2.07", "Ti 0.46 3.39 -2.07"]}, "heaped": {"shape": "three-dimensional", "raised_atoms": 1, "distances_between_neighbours_ang": [2.45, 2.45, 2.49, 2.49, 2.63, 3.05, 3.07, 3.1, 3.17], "each_atom's_nearest_in_the_slab_ang": ["N 2.05", "Ti 3.16", "N 2.05", "N 2.04", "N 2.05", "N 2.08"], "heights_over_the_clean_slab's_highest_atom_but_H_ang": [2.0, 3.2, 1.94, 1.98, 1.99, 2.03], "largest_move_of_a_slab_atom_but_H_ang": 0.2, "bader_charge_e": 0.9, "atoms'_Hirshfeld_moments_muB": [0.2, 0.1, 0.3, 0.3, 0.2, 0.0], "moment_of_the_cell_muB": 1.5, "work_function_eV": 3.49, "binding_within_the_cluster_lifted_off_and_frozen_eV": 15.58, "binding_of_that_frozen_cluster_to_the_slab_eV": 15.31, "distance_to_its_periodic_image_ang": 4.7, "atoms_from_its_middle_ang": ["Nb -1.15 2.31 -0.19", "Nb -0.72 0.22 1.01", "Nb 1.55 0.65 -0.25", "Nb -2.84 -0.25 -0.21", "Nb 3.35 -1.08 -0.20", "Nb -0.19 -1.86 -0.16"], "nearest_slab_atoms_ang": ["N -2.77 -0.20 -2.25", "N 1.38 0.66 -2.29", "N 3.86 -1.02 -2.19", "N -1.10 2.30 -2.24", "N -0.28 -1.88 -2.24", "Ti 1.80 -1.51 -2.27", "Ti 3.52 1.12 -2.26", "Ti -4.84 -0.62 -2.25", "Ti -0.69 0.22 -2.15", "Ti -3.25 1.94 -2.24", "Ti -2.39 -2.36 -2.24", "Ti -1.55 4.41 -2.29", "Ti 1.02 2.81 -2.27", "Ti 0.15 -3.99 -2.30", "Ti 4.30 -3.15 -2.29"]}}, "lone_adatom": {"binding_against_the_free_atom_eV": {"r²SCAN+rVV10": 3.24, "RPBE": 2.84, "PBEsol": 3.98}, "in_r²SCAN+rVV10": {"each_atom's_nearest_in_the_slab_ang": ["N 1.93"], "heights_over_the_clean_slab's_highest_atom_but_H_ang": [1.84], "largest_move_of_a_slab_atom_but_H_ang": 0.11, "bader_charge_e": 0.11, "atoms'_Hirshfeld_moments_muB": [0.0], "moment_of_the_cell_muB": 0.0, "work_function_eV": 2.67}}, "free_atom's_unpaired_electrons": {"r²SCAN+rVV10": 5.0, "RPBE": 5.0, "PBEsol": 5.0}, "bulk_metal_cohesive_energy_eV": {"r²SCAN+rVV10": 6.76, "RPBE": 6.39, "PBEsol": 7.7}, "clean_slab_in_r²SCAN+rVV10": {"work_function_eV": 2.77}, "other_runs": "Those of the lone adatom, the clean slab and the other references are in this pair's record of two atoms, and each smaller cluster's in its own.", "notes_on_the_results": {"doubts": ["With 6 Nb a learned potential gave a lower structure that came too near its periodic image, such as an endless chain, so a larger cell may hold a lower and longer shape.", "The program questioned the state or energy of the flat cluster in RPBE (unconfirmed_state), the heaped cluster in r²SCAN+rVV10 (unconfirmed_state) and the free atom in PBEsol (fractionally_occupied_shell)."]}, "run_times": ["relaxations with a learned potential, and not DFT, 5 runs (110 atoms): 1 to 18 s each on one shared H100.", "search for a cluster's structures on the learned potential PET-MAD-S v1.6.0 (110 atoms): 421 s on 8 vCPUs (Intel Xeon).", "search for a cluster's structures on the learned potential PET-OMat-S v1.0.0 (110 atoms): 304 s on 8 vCPUs (Intel Xeon).", "r²SCAN+rVV10 points of a first look at a cluster, in the DFT code, 11 runs (110 atoms): 79 to 227 s each on 8 vCPUs (AMD EPYC, AMD EPYC 9755, Intel Xeon).", "r²SCAN+rVV10 points of a first look at a cluster (first steps chosen on PET-MAD-S v1.6.0, corrected to them), in the DFT code, 6 runs (110 atoms): 86 to 223 s each on 8 vCPUs (AMD EPYC, AMD EPYC 9755, Intel Xeon).", "r²SCAN+rVV10 points of a first look at a cluster (first steps chosen on PET-OMat-S v1.0.0, corrected to them), in the DFT code, 4 runs (110 atoms): 119 to 187 s each on 8 vCPUs (AMD EPYC, AMD EPYC 9755).", "r²SCAN+rVV10 points that relax a cluster, with the search for lower states (first steps chosen on PET-MAD-S v1.6.0, corrected to them), in the DFT code (110 atoms): 2,886 s on 32 vCPUs (AMD EPYC).", "r²SCAN+rVV10 points that relax a cluster, with the search for lower states, in the DFT code, 2 runs (110 atoms): 2,819 to 4,828 s each on 32 vCPUs (AMD EPYC, Intel Xeon).", "RPBE points that relax a cluster, with the search for lower states (first steps chosen on PET-MAD-S v1.6.0, corrected to them), in the DFT code (110 atoms): 2,038 s on 32 vCPUs (AMD EPYC 9755).", "PBEsol points that relax a cluster, with the search for lower states (first steps chosen on PET-MAD-S v1.6.0, corrected to them), in the DFT code (110 atoms): 1,402 s on 32 vCPUs (AMD EPYC 9755).", "r²SCAN+rVV10 single points of a cluster lifted off its slab, with the search for lower states, in the DFT code, 2 runs (6 atoms): 657 to 1,427 s each on 8 vCPUs (AMD EPYC, Intel Xeon).", "RPBE points that relax a cluster, with the search for lower states, in the DFT code (110 atoms): 1,084 s on 32 vCPUs (AMD EPYC 9755).", "PBEsol points that relax a cluster, with the search for lower states, in the DFT code (110 atoms): 1,216 s on 32 vCPUs (AMD EPYC 9755)."]}